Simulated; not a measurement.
{"formula": "Y10B2Br15", "space_group": "P-1", "property": "orbital make-up of the electronic states", "method": {"name": "r²SCAN+rVV10, with Löwdin's projections of the states", "program": "our DFT code", "known_error": "In our tests on 61 crystals, our DFT code and VASP agreed within 0.05 eV on a centre and 1 point on a share nine times in ten, but another choice of orbitals often changes a share by 10 to 60% of itself, and typically moves a centre by 0.1 eV, or by 0.3 for an early metal's d and 0.7 for a metal's p."}, "notes": ["Our DFT code projects the states on free atoms' orbitals, made orthogonal by Löwdin's method, and our own script averages over energy, so counts and shares are approximate.", "A shell's centre is the mean energy of the middle 80% of its filled states, over all its element's atoms, and its marks are the means around their 10% and 90% points. Its count includes its share of the bonds, so a formally empty shell has one too.", "Energies are from the Fermi level, and states are counted down to −17 eV. A shell may have gaps between its marks, so its centre is a mean and needn't be a level. Weight in a distant band can pull a mark far out, and the centre too.", "Densities of states are of both spins, and are converged to about 5%, except beside narrow peaks and in dips. Those at the Fermi level are averaged over about 0.1 eV, so beside a steep edge they take in its tail.", "The rest of the states lies in shells that aren't named, such as most elements' outer s, or in no orbital, as between the atoms. Most metals' empty p shells aren't projected on, so their neighbours' counts and shares take in part of that weight.", "The d shell of Y is wide enough to take in part of the neighbours' states, so its weight in the filled states and at the Fermi level can be too high.", "These states are calculated without spin–orbit coupling, which would split Br 4p."], "values": {"filled_shells": {"Y 4d": {"electrons_per_atom": 1.8, "centre_eV": -3.16, "lower_mark_eV": -6.4, "upper_mark_eV": -0.2}, "B 2p": {"electrons_per_atom": 2.7, "centre_eV": -1.67, "lower_mark_eV": -2.1, "upper_mark_eV": -1.4}, "Br 4p": {"electrons_per_atom": 5.3, "centre_eV": -5.37, "lower_mark_eV": -6.6, "upper_mark_eV": -4.3}}, "states_at_the_fermi_level_per_eV_per_atom": 0.31, "mean_states_per_eV_per_atom_in_ranges_from_the_fermi_level": {"−1.5 to 0 eV": 0.22, "−0.3 to 0 eV": 0.34, "0 to 0.3 eV": 0.15, "0 to 1.5 eV": 0.28}, "shares_at_the_fermi_level_percent": {"Y 4d": 91, "Br 4p": 5, "B 2p": 1, "the rest": 3}, "states_at_the_fermi_level_per_eV_per_atom_of_its_element": {"Y 4d": 0.76, "B 2p": 0.021, "Br 4p": 0.029}}, "structure": {"cell": {"a": 8.902, "b": 9.692, "c": 10.476, "alpha": 91.09, "beta": 114.54, "gamma": 110.95}, "sites": [["Y", "2i", 0.1986, 0.5882, 0.7204], ["Y", "2i", 0.2755, 0.9245, 0.9507], ["Y", "2i", 0.3252, 0.2565, 0.1808], ["Y", "2i", 0.4155, 0.9616, 0.6744], ["Y", "2i", 0.4746, 0.2964, 0.9024], ["B", "2i", 0.4671, 0.817, 0.8753], ["Br", "1a", 0, 0, 0], ["Br", "2i", 0.0629, 0.3469, 0.232], ["Br", "2i", 0.1128, 0.7022, 0.4647], ["Br", "2i", 0.157, 0.0568, 0.6976], ["Br", "2i", 0.2253, 0.4081, 0.9416], ["Br", "2i", 0.2817, 0.7569, 0.1808], ["Br", "2i", 0.357, 0.1157, 0.4193], ["Br", "2i", 0.406, 0.4569, 0.6507]], "relaxed_in": "r²SCAN+rVV10", "starting_structure": "a guess, made by putting other elements into another crystal's structure, and relaxing or resizing it with learned potentials"}, "ground_state": {"method": "r²SCAN+rVV10", "program": "our DFT code", "energy_above_hull_meV_per_atom": 0, "magnetic_order": "none"}, "notes_on_the_results": {"notes": ["Within 1.5 eV of the Fermi level the density of states, per eV and atom and averaged over about 0.1 eV, is highest (0.78) at −1.45 eV. It stays above half of that from −1.98 to −1.38 eV, which reaches beyond those 1.5 eV. Unaveraged, it is under 0.002, as in a gap or a very light band, from about −1.37 to −0.57 eV."]}, "run_times": {"this_property": ["Our DFT code, r²SCAN+rVV10 single point with density of states (27 atoms, 80 k-points, 504-point k-mesh for the density of states): 8.2 min on 16 vCPUs (Intel Xeon)."]}}